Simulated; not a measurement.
{"material": "R-3c LaAlO₃(10-14) on P2₁/m HfS₃(001)", "family": "junctions of semiconductors and insulators", "design": {"substrate": "HfS3", "film": "LaAlO3", "fit": 1}, "method": "One abrupt interface between two stoichiometric slabs in vacuum, at 0 K, with the film strained to the substrate. Indices are on the axes of each space group's standard setting. Each crystal was relaxed beforehand in r²SCAN+rVV10 in VASP. The learned potential PET-MAD ranked its faces and endings, and with D3 chose the arrangement, and but for magnetic metals and some other magnets set the film's thinning and inner displacements and each slab's far face, which DFT holds as they are. r²SCAN+rVV10 in our DFT code (PAW, 480 eV, dipole correction) relaxed up to 6 Å on each side of the interface, and the same atoms of each slab alone, for up to three pairs of endings. The values are those of the pair with the highest work of separation less the cost of its two cuts, which is the potential's less what the bare slabs gain in DFT. Band edges are those of the unstrained bulk crystals in HSE06, plus any spin–orbit shift from r²SCAN in VASP, lined up by the atoms' potentials in each slab's middle, and followed to the interface along any field there.", "check_against_measurements": {"summary": "The valence offsets were compared with published measurements on 103 pairs, whatever face was measured, and the conduction offsets on 40, many of them derived from measured gaps. They were 0.91 and 0.93 eV off (root mean square). Half of the valence offsets were within 0.38 eV, but 19 missed by over 1 eV, and the worst by 3.9 eV. Sorted afterwards, those with a face that is said to be made neutral by a partly filled plane, or with a warning of a field, did no better than predicting no change, and those with a gap of over 6 eV were about 1.2 eV off. The work and the dipole are unchecked. About a fifth of the library was added after this comparison: most of its magnets, ordered alloys and semimetals, every crystal of over 24 atoms, and those with Pr, Nd or a noble gas.", "properties": {"valence offset": {"bar": "missed, with a mean error in a change of 0.92 eV, against a bar of 0.35 and 1.76 for predicting no change", "least_change_taken_as_resolved": "0.95 eV"}, "conduction offset": {"bar": "missed, with a mean error in a change of 0.70 eV, against a bar of 0.35 and 1.42 for predicting no change", "least_change_taken_as_resolved": "0.95 eV"}}}, "warnings": ["Nothing tests whether the two crystals would react, or whether this interface could be grown. Other faces, endings or oxygen contents can give very different values."], "caution": "Some of these results are doubtful; see the notes after them.", "substrate": {"formula": "HfS3", "space_group": "P2_1/m", "lattice_lengths_A": [5.096, 3.591, 8.996], "face": "(001)", "cells_in_the_ending": 1, "outer_planes_before_relaxing": "S₂, Hf at 1.6 Å, S at 2.5 Å", "hse06_gap_eV": 1.94, "r2scan_rvv10_gap_without_spin_orbit_coupling_eV": 1.41, "spin_orbit_coupling_included": true, "bare_ionisation_energy_eV": 6.55, "bare_electron_affinity_eV": 4.61}, "film": {"formula": "LaAlO3", "space_group": "R-3c", "lattice_lengths_A": [5.35, 5.35, 13.066], "face": "(10-14)", "cells_in_the_ending": 1, "outer_planes_before_relaxing": "O₂, La₂Al₂O₂ at 1.3 Å, O₄ at 2.6 Å", "note": "The lattice lengths are the unstrained crystal's, and the bare levels the strained film's.", "hse06_gap_eV": 5.24, "r2scan_rvv10_gap_without_spin_orbit_coupling_eV": 4.34, "spin_orbit_coupling_included": true, "bare_ionisation_energy_eV": 7.85, "bare_electron_affinity_eV": 2.61}, "fit": "1 cell of LaAlO₃(10-14) on 2 of HfS₃(001), with [1-210] along [100], in 36.6 Å² and 118 atoms; the film is strained by −4.8% and −5.0% in the plane and +2.7% along its normal", "values": {"valence_offset_eV": -1.06, "conduction_offset_eV": 2.24, "work_of_separation_J_per_m2": 0.39, "shortest_distance_across_A": 3.07, "interface_dipole_eV": 0.24, "alignment": "straddling (type I), with the lower conduction edge in HfS₃ and the higher valence edge in HfS₃"}, "standard_errors": {"work_of_separation_J_per_m2": 0.02, "valence_offset_eV": 0.17, "conduction_offset_eV": 0.17, "interface_dipole_eV": 0.14, "shortest_distance_across_A": 0.07}, "definitions": {"valence_offset_eV": "The film's valence edge less the substrate's.", "conduction_offset_eV": "The film's conduction edge less the substrate's.", "work_of_separation_J_per_m2": "The energy to part the interface into two relaxed slabs, with the film still strained.", "shortest_distance_across_A": "The shortest distance between an atom of the substrate and one of the film.", "interface_dipole_eV": "How far joining raises the film's levels against the substrate's, from where a common vacuum level puts them.", "standard_errors": "Rough allowances for tied endings, a field in a slab, charge in r²SCAN's bands or a semimetal's gap on the k-mesh. They aren't statistical, and leave out the method's own error."}, "search": ["the learned potential PET-MAD, with D3's dispersion, relaxed 30 placings of 3 pairs of endings, and has a work of separation of 0.54 J/m² for this one", "HfS₃ ends, before relaxing and in one cell of its face, in S₂, Hf at 1.6 Å, S at 2.5 Å", "LaAlO₃ ends, before relaxing and in one cell of its face, in O₂, La₂Al₂O₂ at 1.3 Å, O₄ at 2.6 Å"], "other_endings": ["in the same DFT with LaAlO₃ ending in O₂, La₂Al₂O₂ at 1.4 Å, O₄ at 2.7 Å, which ranks 0.02 J/m² behind: valence offset −0.73 eV, conduction offset +2.58 eV, dipole +0.52 eV and work of separation 0.44 J/m² (its joined cell's furthest atom, of O, moved 0.42 Å)", "in the same DFT with LaAlO₃ ending in O₂, La₂Al₂O₂ at 1.4 Å, O₄ at 2.7 Å, which ranks 0.04 J/m² behind: valence offset −1.03 eV, conduction offset +2.27 eV, dipole +0.32 eV and work of separation 0.39 J/m² (its joined cell's furthest atom, of O, moved 0.46 Å)", "another pair of endings ties with the first, in this ranking or in the potential's alone, so its values could have come first"], "bonding": "shortest distance across 3.07 Å (O–S, the film's atom first); contacts within 1.17 times their covalent radii and 0.7 Å of both atoms' shortest: none", "structure": {"cell_A": [[0.0, 5.096, 0.0], [-7.182, 0.0, 0.0], [0.0, 0.0, 60.48]], "symbols": "S S Hf S S Hf S S S S Hf S S Hf S S S S Hf S S Hf S S S S Hf S S Hf S S S S Hf S S Hf S S S S Hf S S Hf S S O O La La Al Al O O O O O O La La Al Al O O O O O O La La Al Al O O O O O O La La Al Al O O O O O O La La Al Al O O O O O O La La Al Al O O O O O O La La Al Al O O O O", "substrate_atoms": 48, "positions_from_the_learned_potential_A": [[-2.69, 4.94, 7.89], [-2.7, 1.92, 7.9], [-0.9, 0.88, 9.45], [-0.9, 3.43, 10.35], [-2.69, 0.87, 11.3], [-2.69, 3.42, 12.2], [-0.9, 2.38, 13.74], [-0.9, 4.45, 13.76], [-2.69, 1.02, 16.8], [-2.69, 3.1, 16.81], [-0.9, 2.05, 18.36], [-0.9, 4.6, 19.26], [-2.69, 2.05, 20.21], [-2.69, 4.6, 21.11], [-0.9, 3.56, 22.66], [-0.9, 0.54, 22.68], [-2.69, 2.2, 25.72], [-2.69, 4.28, 25.73], [-0.9, 3.23, 27.28], [-0.9, 0.68, 28.17], [-2.69, 3.24, 29.13], [-2.69, 0.72, 30.01], [-0.96, 4.75, 31.56], [-0.83, 1.72, 31.56], [-6.28, 4.94, 7.89], [-6.29, 1.92, 7.9], [-4.49, 0.88, 9.45], [-4.49, 3.43, 10.35], [-6.29, 0.87, 11.3], [-6.28, 3.42, 12.2], [-4.49, 2.38, 13.74], [-4.49, 4.45, 13.76], [-6.28, 1.02, 16.8], [-6.28, 3.1, 16.81], [-4.49, 2.05, 18.36], [-4.49, 4.6, 19.26], [-6.28, 2.05, 20.21], [-6.28, 4.6, 21.11], [-4.49, 3.56, 22.66], [-4.49, 0.54, 22.68], [-6.28, 2.2, 25.72], [-6.28, 4.28, 25.73], [-4.49, 3.23, 27.28], [-4.49, 0.69, 28.18], [-6.28, 3.22, 29.13], [-6.29, 0.65, 30.01], [-4.43, 4.75, 31.56], [-4.54, 1.72, 31.57], [-6.27, 2.28, 52.59], [-2.74, 4.14, 52.59], [-0.92, 3.21, 51.61], [-4.51, 3.21, 51.52], [-2.7, 0.47, 51.43], [-6.32, 0.86, 51.43], [-0.92, 0.66, 51.72], [-4.51, 0.66, 51.56], [-6.36, 4.43, 50.29], [-2.66, 1.99, 50.29], [-2.64, 4.58, 49.93], [-6.35, 1.83, 49.93], [-4.51, 0.66, 48.72], [-0.92, 0.66, 48.68], [-6.3, 3.21, 48.75], [-2.71, 3.2, 48.75], [-4.5, 3.23, 48.83], [-0.91, 3.19, 48.63], [-2.78, 1.87, 47.44], [-6.26, 4.55, 47.44], [-6.22, 2.01, 47.28], [-2.74, 4.41, 47.28], [-0.91, 3.21, 46.01], [-4.5, 3.21, 45.97], [-2.71, 0.66, 45.99], [-6.3, 0.66, 45.99], [-0.91, 0.71, 46.08], [-4.5, 0.61, 45.9], [-6.38, 4.44, 44.66], [-2.68, 1.98, 44.66], [-2.61, 4.53, 44.58], [-6.31, 1.9, 44.58], [-4.5, 0.66, 43.27], [-0.91, 0.66, 43.23], [-6.29, 3.21, 43.25], [-2.7, 3.21, 43.25], [-4.5, 3.26, 43.34], [-0.91, 3.16, 43.16], [-2.79, 1.89, 41.92], [-6.27, 4.52, 41.92], [-6.2, 1.98, 41.84], [-2.72, 4.44, 41.83], [-0.9, 3.21, 40.53], [-4.49, 3.21, 40.49], [-2.69, 0.66, 40.51], [-6.28, 0.66, 40.51], [-0.9, 0.71, 40.6], [-4.49, 0.61, 40.42], [-6.38, 4.41, 39.23], [-2.64, 2.02, 39.23], [-2.6, 4.56, 39.06], [-6.33, 1.87, 39.06], [-4.49, 0.67, 37.82], [-0.9, 0.67, 37.77], [-6.28, 3.21, 37.75], [-2.7, 3.22, 37.75], [-4.49, 3.23, 37.92], [-0.9, 3.19, 37.64], [-2.78, 1.82, 36.6], [-6.21, 4.61, 36.6], [-6.19, 2.03, 36.2], [-2.77, 4.4, 36.2], [-0.9, 3.21, 34.97], [-4.49, 3.21, 34.76], [-2.71, 0.84, 35.11], [-6.26, 0.49, 35.11], [-0.89, 0.67, 35.04], [-4.48, 0.66, 34.81], [-6.34, 4.19, 33.94], [-2.64, 2.23, 33.94]], "relaxed_positions_A": [[-2.69, 4.94, 7.89], [-2.7, 1.92, 7.9], [-0.9, 0.88, 9.45], [-0.9, 3.43, 10.35], [-2.69, 0.87, 11.3], [-2.69, 3.42, 12.2], [-0.9, 2.38, 13.74], [-0.9, 4.45, 13.76], [-2.69, 1.02, 16.8], [-2.69, 3.1, 16.81], [-0.9, 2.05, 18.36], [-0.9, 4.6, 19.26], [-2.69, 2.05, 20.21], [-2.69, 4.6, 21.11], [-0.9, 3.56, 22.66], [-0.9, 0.54, 22.68], [-2.69, 2.2, 25.72], [-2.69, 4.28, 25.73], [-0.9, 3.23, 27.28], [-0.9, 0.69, 28.18], [-2.69, 3.25, 29.13], [-2.69, 0.72, 30.04], [-0.95, 4.74, 31.59], [-0.84, 1.72, 31.59], [-6.28, 4.94, 7.89], [-6.29, 1.92, 7.9], [-4.49, 0.88, 9.45], [-4.49, 3.43, 10.35], [-6.29, 0.87, 11.3], [-6.28, 3.42, 12.2], [-4.49, 2.38, 13.74], [-4.49, 4.45, 13.76], [-6.28, 1.02, 16.8], [-6.28, 3.1, 16.81], [-4.49, 2.05, 18.36], [-4.49, 4.6, 19.26], [-6.28, 2.05, 20.21], [-6.28, 4.6, 21.11], [-4.49, 3.56, 22.66], [-4.49, 0.54, 22.68], [-6.28, 2.2, 25.72], [-6.28, 4.28, 25.73], [-4.49, 3.23, 27.28], [-4.49, 0.69, 28.18], [-6.28, 3.22, 29.13], [-6.29, 0.65, 30.04], [-4.44, 4.74, 31.59], [-4.53, 1.72, 31.59], [-6.27, 2.28, 52.7], [-2.74, 4.14, 52.7], [-0.92, 3.21, 51.72], [-4.51, 3.21, 51.63], [-2.69, 0.47, 51.54], [-6.32, 0.86, 51.54], [-0.92, 0.67, 51.83], [-4.5, 0.66, 51.67], [-6.36, 4.43, 50.4], [-2.66, 1.99, 50.4], [-2.64, 4.58, 50.04], [-6.35, 1.83, 50.04], [-4.51, 0.66, 48.84], [-0.92, 0.66, 48.79], [-6.3, 3.22, 48.86], [-2.71, 3.2, 48.86], [-4.5, 3.23, 48.94], [-0.91, 3.19, 48.74], [-2.78, 1.87, 47.55], [-6.26, 4.55, 47.55], [-6.22, 2.01, 47.39], [-2.74, 4.41, 47.39], [-0.91, 3.21, 46.12], [-4.5, 3.21, 46.08], [-2.71, 0.66, 46.1], [-6.3, 0.66, 46.1], [-0.91, 0.71, 46.19], [-4.5, 0.61, 46.01], [-6.38, 4.44, 44.78], [-2.68, 1.98, 44.77], [-2.61, 4.53, 44.69], [-6.31, 1.9, 44.69], [-4.5, 0.67, 43.38], [-0.91, 0.66, 43.34], [-6.29, 3.21, 43.36], [-2.7, 3.21, 43.36], [-4.49, 3.26, 43.45], [-0.91, 3.16, 43.27], [-2.79, 1.89, 42.03], [-6.27, 4.53, 42.03], [-6.2, 1.98, 41.95], [-2.72, 4.45, 41.94], [-0.9, 3.21, 40.64], [-4.49, 3.21, 40.6], [-2.69, 0.66, 40.62], [-6.28, 0.66, 40.62], [-0.9, 0.71, 40.71], [-4.49, 0.61, 40.53], [-6.38, 4.41, 39.33], [-2.65, 2.02, 39.33], [-2.61, 4.56, 39.15], [-6.32, 1.87, 39.15], [-4.49, 0.67, 37.9], [-0.89, 0.67, 37.86], [-6.28, 3.21, 37.85], [-2.69, 3.21, 37.85], [-4.49, 3.23, 37.98], [-0.9, 3.2, 37.74], [-2.77, 1.83, 36.67], [-6.22, 4.6, 36.67], [-6.21, 2.01, 36.28], [-2.75, 4.42, 36.28], [-0.89, 3.22, 35.06], [-4.48, 3.22, 34.93], [-2.71, 0.85, 35.18], [-6.26, 0.48, 35.18], [-0.89, 0.67, 35.08], [-4.48, 0.66, 34.88], [-6.32, 4.18, 34.01], [-2.65, 2.25, 34.01]], "largest_force_eV_per_A": 0.037}, "notes_on_the_results": {"known_limit": "An outer plane is only partly filled on LaAlO₃(10-14) (which keeps O₂ of a plane of O₄). Such a face's bare levels may be far from a real surface's, and so may the line-up where the crystals hardly bond. The comparison with measurements didn't count these among its partly filled polar planes.", "warnings": ["In the slab of LaAlO₃, the elements' potentials have shifted from the bulk's by amounts that differ by 0.47 eV, and their mean places its edges."]}, "run_times": ["structure search with the learned potential PET-MAD and D3 (118 atoms): 346 s on 16 vCPUs (AMD EPYC).", "r²SCAN+rVV10 potentials and edges of a bulk crystal in our DFT code, 2 runs (8 to 10 atoms): 7 to 9 s each on 16 vCPUs (Intel Xeon).", "HSE06 band edges of a bulk crystal in our DFT code, 2 runs (8 to 10 atoms): 6 to 13 s each on 16 vCPUs (AMD EPYC, Intel Xeon).", "r²SCAN+rVV10 relaxation of a slab in our DFT code, 7 runs (48 to 118 atoms): 39 to 968 s each on 16 vCPUs (AMD EPYC, Intel Xeon).", "r²SCAN+rVV10 single point of a slab in our DFT code, 7 runs (48 to 118 atoms): 23 to 421 s each on 16 vCPUs (AMD EPYC, Intel Xeon)."]}